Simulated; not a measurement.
{"formula": "Ba5Sn2Te2", "space_group": "Cmce", "property": "band gap", "method": {"name": "HSE06, without phonons or spin–orbit coupling, but for the values that name the coupling", "program": "dft", "known_error": "In our tests on 27 semiconductors to which it gave under 1 eV, HSE06 missed the measured gap by 0.2 eV on average."}, "notes": ["HSE06's band edges were sought on its k-mesh, at points where the ground state's bands lie at or near their edges, and where its own levels pointed to a narrower gap. So a place that symmetry doesn't fix is usually taken from those bands, and is only rough.", "The change that spin–orbit coupling makes to the gap is from HSE06 made self-consistent with it.", "Coordinates of k are in the reciprocal axes of the conventional cell."], "values": {"band_gap_eV": 0.82, "gap_type": "indirect, but nearly direct", "valence_top_at": "zone-boundary point k = (0.5, 0.5, 0.5)", "conduction_bottom_at": "near k = (0, 0.53, 0.42)", "least_direct_gap_eV": 0.84, "least_direct_gap_at": "near k = (0, 0.51, 0.45)", "band_gap_with_spin_orbit_eV": 0.81, "least_direct_gap_with_spin_orbit_eV": 0.84}, "structure": {"cell": {"a": 17.668, "b": 9.13, "c": 9.142}, "sites": [["Ba", "4a", 0, 0, 0], ["Ba", "16g", 0.1373, 0.1723, 0.331], ["Sn", "8f", 0, 0.1161, 0.6157], ["Te", "8d", 0.203, 0, 0]], "relaxed_in": "r²SCAN+rVV10", "starting_structure": "a guess, made by putting other elements into another crystal's structure, and relaxing or resizing it with learned potentials"}, "ground_state": {"method": "r²SCAN+rVV10", "program": "dft", "energy_above_hull_meV_per_atom": 0, "band_gap_eV": 0.59, "band_gap_with_spin_orbit_eV": 0.58, "magnetic_order": "none"}, "notes_on_the_results": {"notes": ["At their nearest, the two edges' k-points lie 0.19 Å⁻¹ apart."]}, "run_times": {"this_property": ["HSE06 single point with band energies (18 atoms, 3×3×3 k-mesh, bands at 9 k-points): 45 s on 32 vCPUs (AMD EPYC).", "HSE06 single point with band energies (18 atoms, 6 k-points, bands at 3 k-points): 22 s on 16 vCPUs (AMD EPYC).", "HSE06+SOC single point with band energies (18 atoms, 6 k-points, bands at 3 k-points): 2.4 min on 32 vCPUs (Intel Xeon).", "Together these used 1.8 vCPU-hours."]}}